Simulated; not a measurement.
{"series": "The cleavage of wurtzite InN", "what_changes": "the plane", "about": "These values are gathered from the members' own records, and the series may have further members that aren't given here. A pair of members is compared in the methods that have both. The methods disagree on it if two put it in opposite orders, each by more than any stated margin, and it's otherwise too close to tell if one is within that margin. Signs are counted likewise. A percentage is null where the mean size is within the margin. Agreement between methods doesn't show that they're right.", "quantities": [{"quantity": "the rigid work of separation, in J/m²", "methods_and_checks": ["The work of separation is the energy to part the crystal at a cut, per unit area, and so is the sum of the two new faces' energies. The rigid one moves the two sides apart with no atom relaxed, and the traction is its slope with the opening. r²SCAN relaxed a member in VASP 6.6.1 (a patched build), and any other functional is a single point on its structures, strained to its own lattice but for HSE06 and r²SCAN+rVV10. On the cases calculated so far, the main method missed its check against published measurements, most of them taken from abstracts or at second hand: Griffith's toughness was off by 31% (0.18 MPa√m) at the median of 37 measured planes of brittle crystals, and too low in 25, and the order was right in 92% of the pairs whose measurements differ by over 30%. The plane of lowest toughness was one that is seen to cleave most readily in 36 of 47 crystals."], "members": [{"member": "(0 0 0 1)", "note": "The clean slab relaxed without the dipole correction, though its faces' levels differ by 1.4 eV. With it its ions would move a little, and those levels with them. The cut's two faces differ, and charge or a field can pass between them through so thin a slab. The work may then depend on its thickness. The rigid cut has no gap, as is usual for a polar cut, whose work may be much lower with a stepped cut in a larger cell than was searched. r²SCAN gave no result in the wider cells, so a reconstruction may have been missed. Our computing time ended before its runs did. A form in a wider cell had already reached a work about 3% lower, on the coarser mesh. So the relaxed work isn't this plane's lowest, and no toughness is given.", "r2SCAN": 4.21, "PBEsol": 4.16, "r2SCAN+rVV10": 4.55}, {"member": "(1 0 -1 0)", "r2SCAN": 3.42, "PBEsol": 3.26, "r2SCAN+rVV10": 3.77}], "agreement": {"margin": 0.03, "all methods": {"on_each_member's_sign": {"agree": 2, "disagree": 0}, "on_each_pair's_order": {"agree": 1, "disagree": 0}}, "PBEsol against r2SCAN": {"on_each_member's_sign": {"agree": 2, "disagree": 0}, "on_each_pair's_order": {"agree": 1, "disagree": 0}, "mean_difference": -0.105, "mean_absolute_difference_as_percent_of_the_mean_size": 2.8, "mean_absolute_difference_in_changes_between_members_as_percent_of_their_mean_size": 13.9}, "r2SCAN+rVV10 against r2SCAN": {"on_each_member's_sign": {"agree": 2, "disagree": 0}, "on_each_pair's_order": {"agree": 1, "disagree": 0}, "mean_difference": 0.345, "mean_absolute_difference_as_percent_of_the_mean_size": 9.0, "mean_absolute_difference_in_changes_between_members_as_percent_of_their_mean_size": 1.3}}}, {"quantity": "the peak of the rigid traction, in GPa", "methods_and_checks": ["The work of separation is the energy to part the crystal at a cut, per unit area, and so is the sum of the two new faces' energies. The rigid one moves the two sides apart with no atom relaxed, and the traction is its slope with the opening. r²SCAN relaxed a member in VASP 6.6.1 (a patched build), and any other functional is a single point on its structures, strained to its own lattice but for HSE06 and r²SCAN+rVV10. On the cases calculated so far, the main method missed its check against published measurements, most of them taken from abstracts or at second hand: Griffith's toughness was off by 31% (0.18 MPa√m) at the median of 37 measured planes of brittle crystals, and too low in 25, and the order was right in 92% of the pairs whose measurements differ by over 30%. The plane of lowest toughness was one that is seen to cleave most readily in 36 of 47 crystals."], "members": [{"member": "(0 0 0 1)", "note": "The clean slab relaxed without the dipole correction, though its faces' levels differ by 1.4 eV. With it its ions would move a little, and those levels with them. The cut's two faces differ, and charge or a field can pass between them through so thin a slab. The work may then depend on its thickness. The rigid cut has no gap, as is usual for a polar cut, whose work may be much lower with a stepped cut in a larger cell than was searched. r²SCAN gave no result in the wider cells, so a reconstruction may have been missed. Our computing time ended before its runs did. A form in a wider cell had already reached a work about 3% lower, on the coarser mesh. So the relaxed work isn't this plane's lowest, and no toughness is given.", "r2SCAN": 28.9, "PBEsol": 27.5, "r2SCAN+rVV10": 29.9}, {"member": "(1 0 -1 0)", "r2SCAN": 25.1, "PBEsol": 24.4, "r2SCAN+rVV10": 26.1}], "agreement": {"margin": 0.3, "all methods": {"on_each_member's_sign": {"agree": 2, "disagree": 0}, "on_each_pair's_order": {"agree": 1, "disagree": 0}}, "PBEsol against r2SCAN": {"on_each_member's_sign": {"agree": 2, "disagree": 0}, "on_each_pair's_order": {"agree": 1, "disagree": 0}, "mean_difference": -1.05, "mean_absolute_difference_as_percent_of_the_mean_size": 3.9, "mean_absolute_difference_in_changes_between_members_as_percent_of_their_mean_size": 18.4}, "r2SCAN+rVV10 against r2SCAN": {"on_each_member's_sign": {"agree": 2, "disagree": 0}, "on_each_pair's_order": {"agree": 1, "disagree": 0}, "mean_difference": 1.0, "mean_absolute_difference_as_percent_of_the_mean_size": 3.7, "mean_absolute_difference_in_changes_between_members_as_percent_of_their_mean_size": 0.0}}}]}